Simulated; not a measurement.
{"property": "nucleation of a metal on a surface: a small cluster, flat against heaped", "metal": "Mg", "atoms": 6, "substrate": "Ag(111)", "series": ["Mg clusters on Ag(111), by the number of atoms", "Clusters of 6 atoms on Ag(111), by the metal", "Clusters of 6 Mg atoms, by the substrate"], "slab": "The slab was cut from the bulk crystal, and its lowest 32 atoms are held. Its cell has 64 atoms.", "method": "Plane-wave PAW DFT, with a dipole correction, a 3×3 k-mesh and 0.15 eV of Gaussian smearing, from which the energies are extrapolated to none. r²SCAN+rVV10 (cutoff 450 eV) chose the structures. RPBE (420 eV) and PBEsol (420 eV) relaxed those again wherever they give a value, with no wider search. Each of these has its own lattice constant. In the DFT code each final energy had a search for lower electronic states with collinear spins, which doesn't try every magnetic order. There is no spin–orbit, zero-point or thermal term, and no vibrations were calculated. The free atom is in each method's lowest state, which needn't be the real atom's.", "search": "The learned potentials PET-MAD-S v1.6.0 and PET-OMat-S v1.0.0 (with D3) relaxed 200 random, grown and altered starts, and any that split or came within 4.3 Å of its periodic image was dropped. r²SCAN+rVV10 at 450 eV on a 2×2 k-mesh shifted off Γ began to relax 16 of their low structures, and went on with 7, of which 4 had the full settings. A potential also chose some of the relaxations' steps, but every structure here ends on DFT's own forces (at most 0.06 eV/Å, or 0.08 in the other relaxed methods).", "definitions": "A cluster is heaped if an atom sits on top of others, or stands over 1.2 Å above one and clearly further from the slab, so an upright one counts. Any other is called flat, and can be tilted, puckered or even three-dimensional. Either may be a saddle. One under which a bond of the slab has parted counts apart, as reacted. Reactions, alloying and defects weren't searched for. But for their difference, the energies are of the lower of flat and heaped, and a positive binding is a gain.", "known_errors": "This method missed our own marks against measurements. In r²SCAN+rVV10, dimers' binding on metals had a median error of 47% (0.09 eV; always guessing the measured median gives 34%), too strong in 6 of 14, with the right sign in 10 of 11 changes over 0.1 eV. Lone atoms' binding, nearly all on metals, had a median error of 26% (0.53 eV; always guessing the measured median gives 15%), too strong in 21 of 26, with the right sign in 48 of 62 changes over 0.1 eV. Whether the flat cluster of six is the lower gave the observed wetting in 50 of 59 pairs, and wrongly said 'wets' in 9 and 'does not wet' in 0, while guessing that metals alone are wetted gets 50. No nitride, silica or passivated face was among these. A search of twice the effort from another seed, on 25 random pairs of this sort, ended over 0.1 eV lower for 8 of 129 structures and as much higher for 1 (by at most 1.2 eV, or 11% of that one's binding against free atoms). It found 6 forms that the first hadn't, and missed 3. With a denser mesh (and a metal one layer thicker) or a wider sheet, the binding per atom of 12 clusters of four against free atoms moved by at most 0.09 eV (2%). Heaped less flat moved by at most 0.11 eV (10% of its mean size), but for one case whose new search missed the lowest heap, by 2.0 eV.", "energies_eV": {"heaped less flat, for the whole cluster (positive if flat is lower)": {"r²SCAN+rVV10": 0.21, "RPBE": 0.08, "PBEsol": 0.24}, "binding per atom, against lone adatoms": {"r²SCAN+rVV10": 0.22, "RPBE": 0.25, "PBEsol": 0.11}, "binding of the last atom, against a lone adatom": {"r²SCAN+rVV10": 0.39, "RPBE": 0.4, "PBEsol": 0.25}, "energy per atom over the bulk metal": {"r²SCAN+rVV10": 0.06, "RPBE": 0.19, "PBEsol": -0.01}, "binding per atom, against free atoms": {"r²SCAN+rVV10": 1.75, "RPBE": 1.15, "PBEsol": 1.73}, "binding against two clusters, of 4 and 2 atoms": {"r²SCAN+rVV10": 0.67, "RPBE": 0.66, "PBEsol": 0.52}, "binding against two clusters, of 3 and 3 atoms": {"r²SCAN+rVV10": 0.48, "RPBE": 0.51, "PBEsol": 0.33}}, "agreement_on_the_sign": {"heaped less flat, for the whole cluster (positive if flat is lower)": "all 3 methods agree", "binding per atom, against lone adatoms": "all 3 methods agree"}, "structures_in_r²SCAN+rVV10": {"surface_cell_ang": [[11.53, 0.0], [5.77, 9.99]], "flat": {"shape": "planar", "raised_atoms": 0, "distances_between_neighbours_ang": [3.09, 3.09, 3.09, 3.09, 3.09, 3.09, 3.15, 3.15, 3.15], "each_atom's_nearest_in_the_slab_ang": ["Ag 2.79, Ag 2.79, Ag 2.93", "Ag 2.79, Ag 2.79, Ag 2.93", "Ag 2.79, Ag 2.79, Ag 2.94", "Ag 2.65, Ag 2.79, Ag 2.80", "Ag 2.65, Ag 2.80, Ag 2.80", "Ag 2.65, Ag 2.80, Ag 2.80"], "heights_over_the_clean_slab's_highest_atom_but_H_ang": [2.28, 2.28, 2.28, 2.14, 2.14, 2.14], "largest_move_of_a_slab_atom_but_H_ang": 0.1, "bader_charge_e": 5.11, "atoms'_Hirshfeld_moments_muB": [0.0, 0.0, 0.0, 0.0, 0.0, 0.0], "moment_of_the_cell_muB": 0.0, "work_function_eV": 3.6, "binding_within_the_cluster_lifted_off_and_frozen_eV": 2.03, "binding_of_that_frozen_cluster_to_the_slab_eV": 8.48, "distance_to_its_periodic_image_ang": 5.4, "atoms_from_its_middle_ang": ["Mg -1.58 0.91 0.07", "Mg 0.00 -1.82 0.07", "Mg 1.58 0.91 0.07", "Mg 0.00 3.56 -0.07", "Mg -3.09 -1.78 -0.07", "Mg 3.09 -1.78 -0.07"], "nearest_slab_atoms_ang": ["Ag -4.36 -2.52 -2.28", "Ag 4.36 -2.52 -2.27", "Ag 0.00 5.03 -2.27", "Ag 2.93 0.02 -2.20", "Ag -1.48 2.53 -2.20", "Ag 1.48 2.53 -2.20", "Ag 1.45 -2.55 -2.20", "Ag -2.93 0.02 -2.20", "Ag -1.45 -2.55 -2.20", "Ag 0.00 0.00 -2.23"]}, "heaped": {"shape": "three-dimensional", "raised_atoms": 1, "distances_between_neighbours_ang": [2.93, 2.98, 3.0, 3.07, 3.09, 3.14, 3.14, 3.28, 3.29, 3.31], "each_atom's_nearest_in_the_slab_ang": ["Ag 2.65, Ag 2.79, Ag 2.90", "Ag 2.70, Ag 2.82, Ag 2.83", "Ag 3.51", "Ag 2.66, Ag 2.81, Ag 2.83", "Ag 2.67, Ag 2.74, Ag 2.99", "Ag 2.71, Ag 2.79, Ag 2.84"], "heights_over_the_clean_slab's_highest_atom_but_H_ang": [2.19, 2.23, 3.43, 2.15, 2.2, 2.21], "largest_move_of_a_slab_atom_but_H_ang": 0.12, "atoms'_Hirshfeld_moments_muB": [0.0, 0.0, 0.0, 0.0, 0.0, 0.0], "moment_of_the_cell_muB": 0.0, "work_function_eV": 3.55, "binding_within_the_cluster_lifted_off_and_frozen_eV": 2.31, "binding_of_that_frozen_cluster_to_the_slab_eV": 8.0, "distance_to_its_periodic_image_ang": 6.1, "atoms_from_its_middle_ang": ["Mg 1.62 2.15 -0.21", "Mg 2.74 -0.78 -0.17", "Mg 0.00 -0.02 1.03", "Mg 0.04 -2.65 -0.25", "Mg -1.69 2.14 -0.20", "Mg -2.70 -0.84 -0.19"], "nearest_slab_atoms_ang": ["Ag 1.51 3.54 -2.47", "Ag 0.07 -4.13 -2.47", "Ag -1.36 3.53 -2.45", "Ag 1.47 -1.57 -2.43", "Ag -1.36 -1.56 -2.43", "Ag -2.86 0.96 -2.38", "Ag -4.28 -1.54 -2.38", "Ag 2.96 0.98 -2.36", "Ag 4.38 -1.53 -2.36", "Ag 0.05 0.98 -2.34"]}}, "lone_adatom": {"binding_against_the_free_atom_eV": {"r²SCAN+rVV10": 1.53, "RPBE": 0.89, "PBEsol": 1.62}, "in_r²SCAN+rVV10": {"each_atom's_nearest_in_the_slab_ang": ["Ag 2.71, Ag 2.71, Ag 2.71"], "heights_over_the_clean_slab's_highest_atom_but_H_ang": [2.08], "largest_move_of_a_slab_atom_but_H_ang": 0.04, "bader_charge_e": 0.98, "atoms'_Hirshfeld_moments_muB": [0.0], "moment_of_the_cell_muB": 0.0, "work_function_eV": 3.85}}, "free_atom's_unpaired_electrons": {"r²SCAN+rVV10": 0.0, "RPBE": 0.0, "PBEsol": 0.0}, "bulk_metal_cohesive_energy_eV": {"r²SCAN+rVV10": 1.82, "RPBE": 1.33, "PBEsol": 1.72}, "clean_slab_in_r²SCAN+rVV10": {"work_function_eV": 4.53}, "other_runs": "Those of the lone adatom, the clean slab and the other references are in this pair's record of two atoms, and each smaller cluster's in its own.", "run_times": ["search for a cluster's structures on the learned potential PET-MAD-S v1.6.0 (70 atoms): 646 s on 8 vCPUs (AMD EPYC).", "search for a cluster's structures on the learned potential PET-OMat-S v1.0.0 (70 atoms): 263 s on 8 vCPUs (AMD EPYC).", "r²SCAN+rVV10 points of a first look at a cluster (first steps chosen on PET-MAD-S v1.6.0, corrected to them), in the DFT code, 9 runs (70 atoms): 17 to 30 s each on one H100.", "r²SCAN+rVV10 points of a first look at a cluster (first steps chosen on PET-OMat-S v1.0.0, corrected to them), in the DFT code, 7 runs (70 atoms): 15 to 17 s each on one H100.", "r²SCAN+rVV10 points that relax a cluster (first steps chosen on PET-MAD-S v1.6.0, corrected to them), in the DFT code (70 atoms): 22 s on one H100.", "r²SCAN+rVV10 points that relax a cluster, with the search for lower states (first steps chosen on PET-OMat-S v1.0.0, corrected to them), in the DFT code, 2 runs (70 atoms): 36 s each on one H100.", "r²SCAN+rVV10 points that relax a cluster, with the search for lower states (first steps chosen on PET-MAD-S v1.6.0, corrected to them), in the DFT code, 2 runs (70 atoms): 37 to 39 s each on one H100.", "RPBE points that relax a cluster, with the search for lower states (first steps chosen on PET-OMat-S v1.0.0, corrected to them), in the DFT code (70 atoms): 25 s on one H100.", "PBEsol points that relax a cluster, with the search for lower states (first steps chosen on PET-OMat-S v1.0.0, corrected to them), in the DFT code (70 atoms): 33 s on one H100.", "r²SCAN+rVV10 single points of a cluster lifted off its slab, with the search for lower states, in the DFT code, 2 runs (6 atoms): 11 to 13 s each on one H100.", "RPBE points that relax a cluster, with the search for lower states (first steps chosen on PET-MAD-S v1.6.0, corrected to them), in the DFT code (70 atoms): 30 s on one H100.", "PBEsol points that relax a cluster, with the search for lower states (first steps chosen on PET-MAD-S v1.6.0, corrected to them), in the DFT code (70 atoms): 27 s on one H100."]}